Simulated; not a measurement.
{"series": "Adsorption of the compounds MMe3 on bare anatase TiO₂(001)", "what_changes": "the central atom M", "about": "These values are gathered from the members' own records, and the series may have further members that aren't given here. A pair of members is compared in the methods that have both. The methods disagree on it if two put it in opposite orders, each by more than any stated margin, and it's otherwise too close to tell if one is within that margin. Signs are counted likewise. A percentage is null where the mean size is within the margin. Agreement between methods doesn't show that they're right.", "quantities": [{"quantity": "adsorption energy, in eV", "methods_and_checks": ["Plane-wave PAW DFT, with one adsorbate in a periodic slab's cell. A learned potential proposed the poses, r²SCAN+rVV10 relaxed the best, and the other functionals took its lowest structure, which they relaxed again on metals and left as it was elsewhere, so another form may be lower in them. Each value is for the lowest structure found in which the adsorbate stays whole, counted from the clean slab and the free adsorbate, and is negative for binding. A member that reacted in every start, or in effect in its lowest structure, is missing. Reactions weren't searched for and no barrier was calculated, so a member with no remark on a lower product may be only metastable too. Members can also differ in their cell, as each one's coverage shows, and unlike surfaces in their slab's thickness and in how fully they're ended."], "members": [{"member": "AlMe3", "note": "0.8 per nm²; C bonded to the surface's Ti at 2.15 Å, with 1 Ti–O bond of the slab opened; counted from a metastable form of the clean slab; counted from the monomer, though its vapour can be largely dimers; the search also met a lower product of a reaction, at -4.05 eV in r²SCAN+rVV10; its class is unchecked against measurements", "r²SCAN+rVV10": -2.48, "rev-vdW-DF2": -2.12, "RPBE-D3": -2.13, "HSE06-D3": -2.73, "ωB97M-V": -2.47}, {"member": "GaMe3", "note": "0.8 per nm²; C bonded to the surface's Ti at 2.15 Å, with 1 Ga–C bond much stretched, with 1 Ti–O bond of the slab opened; counted from a metastable form of the clean slab; its class is unchecked against measurements; its own record has a doubt", "r²SCAN+rVV10": -1.78, "rev-vdW-DF2": -1.45, "RPBE-D3": -1.45, "HSE06-D3": -2.0, "ωB97M-V": -1.73}, {"member": "InMe3", "note": "0.8 per nm²; C bonded to the surface's Ti at 2.15 Å, with 1 In–C bond much stretched, with 1 Ti–O bond of the slab opened; counted from a metastable form of the clean slab; the search also met a lower product of a reaction, at -2.66 eV in r²SCAN+rVV10; its class is unchecked against measurements; its own record has a doubt", "r²SCAN+rVV10": -1.91, "rev-vdW-DF2": -1.55, "RPBE-D3": -1.57, "HSE06-D3": -2.09, "ωB97M-V": -1.85}], "agreement": {"margin": 0.05, "all methods": {"on_each_member's_sign": {"agree": 3, "disagree": 0}, "on_each_pair's_order": {"agree": 3, "disagree": 0}}, "rev-vdW-DF2 against r²SCAN+rVV10": {"on_each_member's_sign": {"agree": 3, "disagree": 0}, "on_each_pair's_order": {"agree": 3, "disagree": 0}, "mean_difference": 0.35, "mean_absolute_difference_as_percent_of_the_mean_size": 17.0, "mean_absolute_difference_in_changes_between_members_as_percent_of_their_mean_size": 4.3}, "RPBE-D3 against r²SCAN+rVV10": {"on_each_member's_sign": {"agree": 3, "disagree": 0}, "on_each_pair's_order": {"agree": 3, "disagree": 0}, "mean_difference": 0.34, "mean_absolute_difference_as_percent_of_the_mean_size": 16.5, "mean_absolute_difference_in_changes_between_members_as_percent_of_their_mean_size": 2.9}, "HSE06-D3 against r²SCAN+rVV10": {"on_each_member's_sign": {"agree": 3, "disagree": 0}, "on_each_pair's_order": {"agree": 3, "disagree": 0}, "mean_difference": -0.217, "mean_absolute_difference_as_percent_of_the_mean_size": 10.5, "mean_absolute_difference_in_changes_between_members_as_percent_of_their_mean_size": 10.0}, "ωB97M-V against r²SCAN+rVV10": {"on_each_member's_sign": {"agree": 3, "disagree": 0}, "on_each_pair's_order": {"agree": 3, "disagree": 0}, "mean_difference": 0.04, "mean_absolute_difference_as_percent_of_the_mean_size": 1.9, "mean_absolute_difference_in_changes_between_members_as_percent_of_their_mean_size": 7.1}}}]}